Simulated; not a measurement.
{"material": "C2/m BiS₂(10-1) on Pnma SrHfO₃(010)", "family": "junctions of semiconductors and insulators", "design": {"substrate": "SrHfO3", "film": "BiS2", "fit": 1}, "method": "One abrupt interface between two stoichiometric slabs in vacuum, at 0 K, with the film strained to the substrate. Indices are on the axes of each space group's standard setting. Each crystal was relaxed beforehand in r²SCAN+rVV10 in VASP. The learned potential PET-MAD ranked its faces and endings, and with D3 chose the arrangement, and but for magnetic metals and some other magnets set the film's thinning and inner displacements and each slab's far face, which DFT holds as they are. r²SCAN+rVV10 in our DFT code (PAW, 480 eV, dipole correction) relaxed up to 6 Å on each side of the interface, and the same atoms of each slab alone, for up to three pairs of endings. The values are those of the pair with the highest work of separation less the cost of its two cuts, which is the potential's less what the bare slabs gain in DFT. Band edges are those of the unstrained bulk crystals in HSE06, plus any spin–orbit shift, lined up by the atoms' potentials in each slab's middle, and followed to the interface along any field there. The spin–orbit shifts of BiS₂ are HSE06's own, on that build. They're how far the whole zone's edges move, against the mean potential, when the coupling is turned on. The spin–orbit shifts of SrHfO₃ are from r²SCAN in VASP.", "check_against_measurements": {"summary": "The valence offsets were compared with published measurements on 103 pairs, whatever face was measured, and the conduction offsets on 40, many of them derived from measured gaps. They were 0.91 and 0.93 eV off (root mean square). Half of the valence offsets were within 0.38 eV, but 19 missed by over 1 eV, and the worst by 3.9 eV. Sorted afterwards, those with a face that is said to be made neutral by a partly filled plane, or with a warning of a field, did no better than predicting no change, and those with a gap of over 6 eV were about 1.2 eV off. The work and the dipole are unchecked. About a fifth of the library was added after this comparison: most of its magnets, ordered alloys and semimetals, every crystal of over 24 atoms, and those with Pr, Nd or a noble gas.", "properties": {"valence offset": {"bar": "missed, with a mean error in a change of 0.92 eV, against a bar of 0.35 and 1.76 for predicting no change", "least_change_taken_as_resolved": "0.95 eV"}, "conduction offset": {"bar": "missed, with a mean error in a change of 0.70 eV, against a bar of 0.35 and 1.42 for predicting no change", "least_change_taken_as_resolved": "0.95 eV"}}}, "known_limit": "Our DFT code often warns that a k-mesh, which is shifted off Γ, lacks the crystal's symmetry. For 107 bulk crystals with that warning, the HSE06 gaps were within 0.1 eV of VASP's. Its effect on the slabs is untested.", "warnings": ["Nothing tests how far the two crystals would react in time, or whether this interface could be grown. Other faces, endings or oxygen contents can give very different values."], "caution": "Some of these results are doubtful; see the notes after them.", "substrate": {"formula": "SrHfO3", "space_group": "Pnma", "lattice_lengths_A": [5.779, 8.146, 5.761], "face": "(010)", "cells_in_the_ending": 1, "outer_planes_before_relaxing": "Hf₂O₂, O₂ at 0.6 Å, Sr₂O₂ at 2.3 Å", "on_the_relaxed_bare_face": "each element's outermost atom lies at a depth of 0.0 Å for O, 0.3 Å for Hf and 2.1 Å for Sr", "hse06_gap_eV": 5.74, "r2scan_rvv10_gap_without_spin_orbit_coupling_eV": 4.77, "spin_orbit_coupling_included": true, "bare_ionisation_energy_eV": 6.79, "bare_electron_affinity_eV": 1.05}, "film": {"formula": "BiS2", "space_group": "C2/m", "lattice_lengths_A": [15.838, 4.023, 11.448], "face": "(10-1)", "cells_in_the_ending": 1, "outer_planes_before_relaxing": "Bi, S at 0.4 Å, S at 0.9 Å, BiS at 1.4 Å", "on_the_relaxed_bare_face": "each element's outermost atom lies at a depth of 0.0 Å for S and 0.3 Å for Bi", "note": "The lattice lengths are the unstrained crystal's, and the bare levels the strained film's.", "hse06_gap_eV": 1.23, "r2scan_rvv10_gap_without_spin_orbit_coupling_eV": 1.36, "spin_orbit_coupling_included": true, "bare_ionisation_energy_eV": 6.08, "bare_electron_affinity_eV": 4.85}, "fit": "2 cells of BiS₂(10-1) on 3 of SrHfO₃(010), with [010] along [101], in 99.9 Å² and 246 atoms; the film is strained by +1.4% and −3.8% in the plane and +0.9% along its normal", "values": {"valence_offset_eV": 1.98, "conduction_offset_eV": -2.53, "work_of_separation_J_per_m2": 0.91, "shortest_distance_across_A": 2.24, "interface_dipole_eV": 1.27, "alignment": "straddling (type I), with the lower conduction edge in BiS₂ and the higher valence edge in BiS₂"}, "standard_errors": {}, "definitions": {"valence_offset_eV": "The film's valence edge less the substrate's.", "conduction_offset_eV": "The film's conduction edge less the substrate's.", "work_of_separation_J_per_m2": "The energy to part the interface into two relaxed slabs, with the film still strained.", "shortest_distance_across_A": "The shortest distance between an atom of the substrate and one of the film.", "interface_dipole_eV": "How far joining raises the film's levels against the substrate's, from where a common vacuum level puts them."}, "search": ["the learned potential PET-MAD, with D3's dispersion, relaxed 32 placings of 2 pairs of endings, and has a work of separation of 0.92 J/m² for this one", "SrHfO₃ ends, before relaxing and in one cell of its face, in Hf₂O₂, O₂ at 0.6 Å, Sr₂O₂ at 2.3 Å", "BiS₂ ends, before relaxing and in one cell of its face, in Bi, S at 0.4 Å, S at 0.9 Å, BiS at 1.4 Å"], "other_endings": ["in the same DFT with SrHfO₃ ending in Sr₂O₂, Hf₂O₂ at 1.9 Å, O₂ at 2.3 Å, which ranks 0.19 J/m² behind: valence offset +1.25 eV, conduction offset −3.27 eV, dipole +2.07 eV and work of separation 0.73 J/m², with a bare ionisation energy of 5.26 eV for SrHfO₃ and Bi–O nearest across (its joined cell's furthest atom, of S, moved 1.54 Å; less sure, for a rearranged joined cell and a rearranged bare slab)"], "bonding": "shortest distance across 2.24 Å (Bi–O, the film's atom first); contacts within 1.17 times their covalent radii and 0.7 Å of both atoms' shortest: Bi–O 4.0 per nm² at 2.24–2.50 Å, S–Hf 4.0 per nm² at 2.64–2.68 Å", "structure": {"cell_A": [[5.761, 5.779, 0.0], [-11.523, 5.779, 0.0], [0.0, 0.0, 56.0]], "symbols": "Sr Sr O O O O Hf Hf O O Sr Sr O O O O Hf Hf O O Sr Sr O O O O Hf Hf O O Sr Sr O O O O Hf Hf O O Sr Sr O O O O Hf Hf O O Sr Sr O O O O Hf Hf O O Sr Sr O O O O Hf Hf O O Sr Sr O O O O Hf Hf O O Sr Sr O O O O Hf Hf O O Sr Sr O O O O Hf Hf O O Sr Sr O O O O Hf Hf O O Sr Sr O O O O Hf Hf O O Sr Sr O O O O Hf Hf O O Sr Sr O O O O Hf Hf O O Sr Sr O O O O Hf Hf O O Bi S S Bi S S S S Bi S S Bi Bi S S Bi S S S S Bi S S Bi Bi S S Bi S S S S Bi S S Bi Bi S S Bi S S S S Bi S S Bi Bi S S Bi S S S S Bi S S Bi Bi S S Bi S S S S Bi S S Bi Bi S S Bi S S S S Bi S S Bi Bi S S Bi S S S S Bi S S Bi", "substrate_atoms": 150, "positions_from_the_learned_potential_A": [[-2.76, 6.0, 7.07], [-5.87, 8.89, 7.07], [-2.52, 8.51, 6.93], [-6.12, 5.62, 6.93], [-4.58, 7.49, 8.69], [-4.06, 10.38, 8.69], [-5.75, 5.8, 8.93], [-2.9, 8.69, 8.93], [-6.95, 4.08, 9.21], [-1.69, 6.97, 9.21], [-8.62, 5.63, 11.02], [-0.02, 8.52, 11.03], [-3.26, 8.77, 11.01], [-5.38, 5.88, 11.01], [-1.62, 7.04, 12.75], [-7.02, 4.15, 12.75], [-2.88, 8.67, 13.04], [-5.76, 5.78, 13.04], [-4.14, 10.3, 13.33], [-4.5, 7.41, 13.33], [-2.91, 5.92, 15.08], [-5.73, 8.81, 15.08], [-2.49, 8.59, 15.08], [-6.15, 5.7, 15.08], [-4.5, 7.41, 16.82], [-4.14, 10.3, 16.82], [-5.76, 5.78, 17.11], [-2.88, 8.67, 17.11], [-7.02, 4.15, 17.4], [-1.62, 7.04, 17.4], [-8.61, 5.64, 19.15], [-0.03, 8.53, 19.15], [-3.27, 8.75, 19.15], [-5.37, 5.86, 19.15], [-1.66, 7.0, 20.86], [-7.0, 4.12, 20.9], [-2.88, 8.64, 21.2], [-5.75, 5.76, 21.17], [-4.08, 10.33, 21.46], [-4.57, 7.46, 21.45], [-2.86, 5.79, 23.25], [-5.8, 8.78, 23.26], [-2.47, 8.48, 23.23], [-6.04, 5.58, 23.2], [-4.29, 7.19, 24.83], [-4.26, 10.15, 24.83], [-5.77, 5.89, 25.17], [-2.97, 8.7, 25.22], [-7.05, 4.14, 25.31], [-1.42, 7.26, 25.84], [-8.52, 6.0, 7.07], [-0.11, 3.11, 7.07], [-8.28, 8.51, 6.93], [5.4, 5.62, 6.93], [1.18, 1.71, 8.69], [1.71, 4.6, 8.69], [0.01, 0.02, 8.93], [2.87, 2.91, 8.93], [-6.95, 9.86, 9.21], [-7.45, 6.97, 9.21], [2.9, 5.63, 11.02], [-5.78, 8.52, 11.03], [2.5, 2.99, 11.01], [-11.14, 5.88, 11.01], [-7.38, 7.04, 12.75], [-7.02, 9.93, 12.75], [2.88, 2.89, 13.04], [0.0, 0.0, 13.04], [1.62, 4.52, 13.33], [1.26, 1.63, 13.33], [-8.67, 5.92, 15.08], [0.03, 3.03, 15.08], [-8.25, 8.59, 15.08], [5.37, 5.7, 15.08], [1.26, 1.63, 16.82], [1.62, 4.52, 16.82], [0.0, 0.0, 17.11], [2.88, 2.89, 17.11], [-7.02, 9.93, 17.4], [-7.38, 7.04, 17.4], [2.91, 5.64, 19.15], [-5.79, 8.53, 19.15], [2.49, 2.97, 19.15], [-11.13, 5.86, 19.15], [-7.42, 7.02, 20.97], [-6.99, 9.9, 20.91], [2.85, 2.9, 21.19], [-5.74, 11.54, 21.19], [1.68, 4.6, 21.44], [1.22, 1.67, 21.47], [-8.65, 5.91, 23.28], [-0.01, 2.88, 23.34], [-8.35, 8.72, 23.22], [5.46, 5.68, 23.22], [1.42, 1.47, 24.99], [1.45, 4.37, 24.84], [-5.77, 11.54, 25.23], [2.9, 2.92, 25.23], [-7.19, 10.11, 25.4], [-7.24, 7.22, 25.11], [3.0, 6.0, 7.07], [-5.87, 3.11, 7.07], [-2.52, 2.73, 6.93], [-0.36, 5.62, 6.93], [1.18, 7.49, 8.69], [-4.06, 4.6, 8.69], [0.01, 5.8, 8.93], [-2.9, 2.91, 8.93], [-1.18, 4.08, 9.21], [-1.69, 1.19, 9.21], [-2.86, 5.63, 11.02], [-0.02, 2.74, 11.03], [-3.26, 2.99, 11.01], [0.39, 5.88, 11.01], [-1.62, 1.26, 12.75], [-1.26, 4.15, 12.75], [-2.88, 2.89, 13.04], [-0.0, 5.78, 13.04], [-4.14, 4.52, 13.33], [1.26, 7.41, 13.33], [2.85, 5.92, 15.08], [-5.73, 3.03, 15.08], [-2.49, 2.81, 15.08], [-0.39, 5.7, 15.08], [1.26, 7.41, 16.82], [-4.14, 4.52, 16.82], [-0.0, 5.78, 17.11], [-2.88, 2.89, 17.11], [-1.26, 4.15, 17.4], [-1.62, 1.26, 17.4], [-2.85, 5.64, 19.15], [-0.03, 2.75, 19.15], [-3.27, 2.97, 19.15], [0.39, 5.86, 19.15], [-1.64, 1.24, 20.95], [-1.21, 4.12, 20.98], [-2.9, 2.88, 21.18], [0.01, 5.79, 21.19], [-4.07, 4.59, 21.39], [1.19, 7.48, 21.36], [2.91, 5.84, 23.33], [-5.72, 2.96, 23.24], [-2.73, 2.87, 23.23], [-0.33, 5.98, 23.23], [1.33, 7.35, 25.1], [-4.34, 4.34, 25.34], [0.03, 5.74, 25.22], [-2.78, 2.89, 25.27], [-1.49, 4.41, 25.15], [-1.4, 1.44, 25.16], [3.41, 4.64, 49.06], [1.07, 6.95, 49.07], [-9.06, 6.18, 48.48], [-4.23, 3.27, 47.73], [-6.98, 3.65, 47.87], [4.7, 6.19, 47.27], [-2.11, 1.8, 46.2], [-4.56, 7.18, 45.96], [-7.59, 7.04, 45.93], [-2.42, 4.91, 45.23], [-10.06, 6.86, 44.76], [2.26, 6.14, 44.21], [-4.7, 4.3, 43.69], [-6.88, 6.52, 43.32], [-2.96, 2.61, 42.75], [-9.41, 6.17, 42.28], [4.97, 6.15, 42.16], [-0.4, 8.64, 41.67], [-7.38, 4.19, 40.68], [-1.22, 0.9, 40.21], [-1.23, 3.78, 40.07], [-7.69, 7.32, 39.61], [-3.77, 3.43, 39.04], [-5.96, 5.63, 38.67], [-9.9, 6.63, 37.98], [2.33, 5.96, 37.61], [-8.16, 4.94, 37.04], [-3.09, 2.71, 36.57], [-0.23, 8.47, 36.45], [-8.48, 8.08, 35.96], [-1.05, 0.74, 34.97], [-3.54, 6.11, 34.5], [-6.43, 6.11, 34.36], [-1.37, 3.87, 33.89], [-6.09, 8.64, 33.32], [3.25, 5.07, 32.95], [-3.59, 3.35, 32.29], [-5.81, 5.42, 31.94], [-1.88, 1.53, 31.31], [-8.37, 4.98, 30.81], [-8.2, 7.86, 30.12], [0.59, 7.62, 30.42], [-4.83, 5.51, 29.05], [5.46, 5.89, 28.42], [-0.55, 3.07, 29.14], [-6.43, 5.66, 27.74], [-2.86, 2.52, 27.88], [-5.77, 3.12, 26.87], [0.53, 1.76, 49.06], [-1.81, 4.06, 49.07], [-6.18, 9.07, 48.48], [-1.35, 6.16, 47.73], [-4.1, 6.54, 47.87], [1.82, 3.3, 47.27], [0.77, 4.69, 46.2], [-7.44, 4.29, 45.96], [-4.71, 9.93, 45.93], [0.46, 7.8, 45.23], [-7.18, 9.75, 44.76], [-0.62, 3.25, 44.21], [-1.82, 7.19, 43.69], [-4.0, 9.41, 43.32], [-0.08, 5.5, 42.75], [-6.53, 9.06, 42.28], [2.09, 3.26, 42.16], [-3.28, 5.75, 41.67], [-4.5, 7.08, 40.68], [1.67, 3.79, 40.21], [1.65, 6.67, 40.07], [-4.81, 10.21, 39.61], [-0.89, 6.32, 39.04], [-3.08, 8.52, 38.67], [-7.02, 9.51, 37.98], [-0.56, 3.07, 37.61], [-5.28, 7.83, 37.04], [-0.21, 5.6, 36.57], [-3.11, 5.58, 36.45], [-5.6, 10.97, 35.96], [1.83, 3.63, 34.97], [-6.42, 3.22, 34.5], [-3.55, 9.0, 34.36], [1.51, 6.76, 33.89], [-8.98, 5.75, 33.32], [0.37, 2.18, 32.95], [-0.72, 6.13, 32.31], [-2.9, 8.27, 31.94], [1.08, 4.36, 31.34], [-5.45, 7.89, 30.74], [-5.42, 10.84, 30.23], [-2.22, 4.89, 30.42], [-1.1, 8.28, 29.39], [2.57, 2.98, 28.38], [2.63, 5.77, 29.0], [-3.57, 8.75, 27.78], [0.3, 5.32, 27.8], [-2.54, 6.41, 27.93]], "relaxed_positions_A": [[-2.76, 6.0, 7.07], [-5.87, 8.89, 7.07], [-2.52, 8.51, 6.93], [-6.12, 5.62, 6.93], [-4.58, 7.49, 8.69], [-4.06, 10.38, 8.69], [-5.75, 5.8, 8.93], [-2.9, 8.69, 8.93], [-6.95, 4.08, 9.21], [-1.69, 6.97, 9.21], [-8.62, 5.63, 11.02], [-0.02, 8.52, 11.03], [-3.26, 8.77, 11.01], [-5.38, 5.88, 11.01], [-1.62, 7.04, 12.75], [-7.02, 4.15, 12.75], [-2.88, 8.67, 13.04], [-5.76, 5.78, 13.04], [-4.14, 10.3, 13.33], [-4.5, 7.41, 13.33], [-2.91, 5.92, 15.08], [-5.73, 8.81, 15.08], [-2.49, 8.59, 15.08], [-6.15, 5.7, 15.08], [-4.5, 7.41, 16.82], [-4.14, 10.3, 16.82], [-5.76, 5.78, 17.11], [-2.88, 8.67, 17.11], [-7.02, 4.15, 17.4], [-1.62, 7.04, 17.4], [-8.61, 5.64, 19.15], [-0.03, 8.53, 19.15], [-3.27, 8.75, 19.15], [-5.37, 5.86, 19.15], [-1.66, 7.01, 20.86], [-7.0, 4.13, 20.9], [-2.89, 8.64, 21.19], [-5.75, 5.77, 21.17], [-4.09, 10.32, 21.46], [-4.56, 7.45, 21.46], [-2.86, 5.8, 23.22], [-5.79, 8.78, 23.24], [-2.47, 8.49, 23.23], [-6.04, 5.58, 23.21], [-4.29, 7.19, 24.82], [-4.25, 10.17, 24.82], [-5.78, 5.91, 25.18], [-2.97, 8.71, 25.21], [-7.04, 4.13, 25.31], [-1.43, 7.27, 25.86], [-8.52, 6.0, 7.07], [-0.11, 3.11, 7.07], [-8.28, 8.51, 6.93], [5.4, 5.62, 6.93], [1.18, 1.71, 8.69], [1.71, 4.6, 8.69], [0.01, 0.02, 8.93], [2.87, 2.91, 8.93], [-6.95, 9.86, 9.21], [-7.45, 6.97, 9.21], [2.9, 5.63, 11.02], [-5.78, 8.52, 11.03], [2.5, 2.99, 11.01], [-11.14, 5.88, 11.01], [-7.38, 7.04, 12.75], [-7.02, 9.93, 12.75], [2.88, 2.89, 13.04], [0.0, 0.0, 13.04], [1.62, 4.52, 13.33], [1.26, 1.63, 13.33], [-8.67, 5.92, 15.08], [0.03, 3.03, 15.08], [-8.25, 8.59, 15.08], [5.37, 5.7, 15.08], [1.26, 1.63, 16.82], [1.62, 4.52, 16.82], [0.0, 0.0, 17.11], [2.88, 2.89, 17.11], [-7.02, 9.93, 17.4], [-7.38, 7.04, 17.4], [2.91, 5.64, 19.15], [-5.79, 8.53, 19.15], [2.49, 2.97, 19.15], [-11.13, 5.86, 19.15], [-7.41, 7.03, 20.97], [-6.99, 9.91, 20.91], [2.85, 2.91, 21.18], [-5.73, 11.54, 21.18], [1.66, 4.59, 21.45], [1.23, 1.66, 21.47], [-8.65, 5.92, 23.26], [-0.02, 2.89, 23.32], [-8.34, 8.73, 23.22], [5.46, 5.69, 23.23], [1.42, 1.49, 24.99], [1.45, 4.39, 24.83], [-5.77, 11.55, 25.22], [2.9, 2.93, 25.22], [-7.19, 10.13, 25.41], [-7.25, 7.22, 25.12], [3.0, 6.0, 7.07], [-5.87, 3.11, 7.07], [-2.52, 2.73, 6.93], [-0.36, 5.62, 6.93], [1.18, 7.49, 8.69], [-4.06, 4.6, 8.69], [0.01, 5.8, 8.93], [-2.9, 2.91, 8.93], [-1.18, 4.08, 9.21], [-1.69, 1.19, 9.21], [-2.86, 5.63, 11.02], [-0.02, 2.74, 11.03], [-3.26, 2.99, 11.01], [0.39, 5.88, 11.01], [-1.62, 1.26, 12.75], [-1.26, 4.15, 12.75], [-2.88, 2.89, 13.04], [0.0, 5.78, 13.04], [-4.14, 4.52, 13.33], [1.26, 7.41, 13.33], [2.85, 5.92, 15.08], [-5.73, 3.03, 15.08], [-2.49, 2.81, 15.08], [-0.39, 5.7, 15.08], [1.26, 7.41, 16.82], [-4.14, 4.52, 16.82], [0.0, 5.78, 17.11], [-2.88, 2.89, 17.11], [-1.26, 4.15, 17.4], [-1.62, 1.26, 17.4], [-2.85, 5.64, 19.15], [-0.03, 2.75, 19.15], [-3.27, 2.97, 19.15], [0.39, 5.86, 19.15], [-1.63, 1.25, 20.96], [-1.22, 4.13, 21.0], [-2.9, 2.88, 21.17], [0.02, 5.79, 21.18], [-4.08, 4.58, 21.39], [1.21, 7.47, 21.36], [2.91, 5.85, 23.31], [-5.71, 2.97, 23.2], [-2.75, 2.88, 23.24], [-0.33, 6.0, 23.23], [1.3, 7.39, 25.13], [-4.34, 4.36, 25.4], [0.03, 5.75, 25.21], [-2.78, 2.89, 25.27], [-1.5, 4.44, 25.16], [-1.4, 1.45, 25.16], [3.42, 4.63, 49.09], [1.07, 6.93, 49.1], [-9.06, 6.17, 48.51], [-4.22, 3.25, 47.76], [-6.97, 3.64, 47.9], [4.71, 6.18, 47.31], [-2.1, 1.78, 46.23], [-4.55, 7.17, 45.99], [-7.59, 7.02, 45.96], [-2.42, 4.9, 45.26], [-10.05, 6.84, 44.8], [2.27, 6.13, 44.24], [-4.69, 4.28, 43.73], [-6.87, 6.51, 43.36], [-2.95, 2.6, 42.78], [-9.41, 6.15, 42.32], [4.98, 6.13, 42.19], [-0.39, 8.63, 41.71], [-7.37, 4.17, 40.71], [-1.21, 0.88, 40.24], [-1.23, 3.77, 40.11], [-7.69, 7.31, 39.64], [-3.77, 3.41, 39.07], [-5.95, 5.62, 38.7], [-9.89, 6.61, 38.01], [2.33, 5.94, 37.64], [-8.15, 4.92, 37.07], [-3.09, 2.7, 36.6], [-0.22, 8.46, 36.48], [-8.47, 8.07, 35.99], [-1.05, 0.72, 35.0], [-3.53, 6.1, 34.53], [-6.43, 6.09, 34.39], [-1.36, 3.86, 33.93], [-6.09, 8.63, 33.35], [3.25, 5.06, 32.99], [-3.56, 3.33, 32.34], [-5.81, 5.41, 31.96], [-1.87, 1.53, 31.35], [-8.37, 4.98, 30.82], [-8.23, 7.89, 30.28], [0.56, 7.62, 30.45], [-4.84, 5.46, 29.05], [5.49, 5.88, 28.48], [-0.53, 3.07, 29.16], [-6.45, 5.7, 27.76], [-2.82, 2.49, 27.89], [-5.76, 3.13, 26.84], [0.54, 1.74, 49.09], [-1.81, 4.05, 49.1], [-6.18, 9.06, 48.51], [-1.34, 6.14, 47.76], [-4.09, 6.53, 47.9], [1.83, 3.29, 47.31], [0.78, 4.67, 46.23], [-7.43, 4.28, 45.99], [-4.7, 9.91, 45.96], [0.46, 7.79, 45.26], [-7.17, 9.73, 44.8], [-0.61, 3.24, 44.24], [-1.81, 7.17, 43.73], [-3.99, 9.4, 43.36], [-0.07, 5.49, 42.78], [-6.53, 9.04, 42.32], [2.1, 3.24, 42.19], [-3.27, 5.74, 41.71], [-4.49, 7.06, 40.71], [1.67, 3.77, 40.24], [1.66, 6.66, 40.11], [-4.81, 10.2, 39.64], [-0.89, 6.3, 39.07], [-3.07, 8.51, 38.7], [-7.01, 9.5, 38.01], [-0.55, 3.05, 37.64], [-5.27, 7.81, 37.07], [-0.21, 5.59, 36.6], [-3.11, 5.57, 36.48], [-5.59, 10.95, 35.99], [1.83, 3.61, 35.0], [-6.41, 3.21, 34.53], [-3.55, 8.98, 34.39], [1.52, 6.75, 33.93], [-8.97, 5.74, 33.35], [0.37, 2.17, 32.99], [-0.72, 6.14, 32.35], [-2.9, 8.28, 31.96], [1.07, 4.38, 31.39], [-5.45, 7.86, 30.75], [-5.44, 10.85, 30.31], [-2.21, 4.87, 30.46], [-1.11, 8.28, 29.41], [2.61, 2.93, 28.49], [2.65, 5.75, 29.04], [-3.62, 8.73, 27.78], [0.34, 5.3, 27.79], [-2.55, 6.43, 27.93]], "largest_force_eV_per_A": 0.045}, "notes_on_the_results": {"warnings": ["The joined cell has rearranged, moving an atom of Bi in BiS₂ by 1.7 Å, and another search could end elsewhere.", "Alone, the slab of BiS₂ has rearranged, moving an atom of S by 2.4 Å. Its bare levels are that slab's, and the work is measured against it.", "The comparison with measurements had no search of the whole zone, and took every spin–orbit shift from r²SCAN, so it doesn't test how the edges of BiS₂ are found here."]}, "run_times": ["structure search with the learned potential PET-MAD and D3 (246 atoms): 915 s on 16 vCPUs (AMD EPYC).", "r²SCAN+rVV10 potentials and edges of a bulk crystal in our DFT code, 2 runs (12 to 20 atoms): 11 to 13 s each on 16 vCPUs (AMD EPYC, Intel Xeon).", "HSE06 band edges of a bulk crystal in our DFT code (20 atoms): 32 s on 60 vCPUs (AMD EPYC).", "HSE06 band edges of a bulk crystal in our DFT code (12 atoms): 14 s on 16 vCPUs (AMD EPYC).", "r²SCAN+rVV10 relaxation of a slab in our DFT code, 5 runs (96 to 246 atoms): 93 to 3,388 s each on 16 vCPUs (AMD EPYC, Intel Xeon).", "r²SCAN+rVV10 single point of a slab in our DFT code, 2 runs (246 atoms): 424 to 647 s each on 60 vCPUs (AMD EPYC, Intel Xeon).", "r²SCAN+rVV10 single point of a slab in our DFT code, 3 runs (96 to 150 atoms): 75 to 140 s each on 16 vCPUs (AMD EPYC).", "HSE06 band edges of SrHfO₃, at listed points and over the zone, in our DFT code (20 atoms): 21 s on 16 vCPUs (AMD EPYC).", "HSE06 band edges of BiS₂, at listed points and over the zone, in our DFT code (12 atoms): 21 s on 16 vCPUs (AMD EPYC).", "HSE06 band edges of BiS₂ over the zone, without and with spin–orbit coupling, each started from r²SCAN, in our DFT code (12 atoms): 259 s on 16 vCPUs (Intel Xeon)."]}